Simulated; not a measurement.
{"material": "Fd-3m La₂Hf₂O₇(110) on Pnma LaGaO₃(001)", "family": "junctions of semiconductors and insulators", "design": {"substrate": "LaGaO3", "film": "La2Hf2O7", "fit": 1}, "method": "One abrupt interface between two stoichiometric slabs in vacuum, at 0 K, with the film strained to the substrate. Indices are on the axes of each space group's standard setting. Each crystal was relaxed beforehand in r²SCAN+rVV10 in VASP. The learned potential PET-MAD ranked its faces and endings, and with D3 chose the arrangement, and but for magnetic metals and some other magnets set the film's thinning and inner displacements and each slab's far face, which DFT holds as they are. r²SCAN+rVV10 in our DFT code (PAW, 480 eV, dipole correction) relaxed up to 6 Å on each side of the interface, and the same atoms of each slab alone, for up to three pairs of endings. The values are those of the pair with the highest work of separation less the cost of its two cuts, which is the potential's less what the bare slabs gain in DFT. Band edges are those of the unstrained bulk crystals in HSE06, plus any spin–orbit shift from r²SCAN in VASP, lined up by the atoms' potentials in each slab's middle, and followed to the interface along any field there.", "check_against_measurements": {"summary": "The valence offsets were compared with published measurements on 103 pairs, whatever face was measured, and the conduction offsets on 40, many of them derived from measured gaps. They were 0.91 and 0.93 eV off (root mean square). Half of the valence offsets were within 0.38 eV, but 19 missed by over 1 eV, and the worst by 3.9 eV. Sorted afterwards, those with a face that is said to be made neutral by a partly filled plane, or with a warning of a field, did no better than predicting no change, and those with a gap of over 6 eV were about 1.2 eV off. The work and the dipole are unchecked. About a fifth of the library was added after this comparison: most of its magnets, ordered alloys and semimetals, every crystal of over 24 atoms, and those with Pr, Nd or a noble gas.", "properties": {"valence offset": {"bar": "missed, with a mean error in a change of 0.92 eV, against a bar of 0.35 and 1.76 for predicting no change", "least_change_taken_as_resolved": "0.95 eV"}, "conduction offset": {"bar": "missed, with a mean error in a change of 0.70 eV, against a bar of 0.35 and 1.42 for predicting no change", "least_change_taken_as_resolved": "0.95 eV"}}}, "known_limit": "Our DFT code often warns that a k-mesh, which is shifted off Γ, lacks the crystal's symmetry. For 107 bulk crystals with that warning, the HSE06 gaps were within 0.1 eV of VASP's. Its effect on the slabs is untested.", "warnings": ["Nothing tests how far the two crystals would react in time, or whether this interface could be grown. Other faces, endings or oxygen contents can give very different values."], "caution": "Some of these results are doubtful; see the notes after them.", "substrate": {"formula": "LaGaO3", "space_group": "Pnma", "lattice_lengths_A": [5.491, 7.771, 5.51], "face": "(001)", "cells_in_the_ending": 1, "outer_planes_before_relaxing": "O₂, O at 0.9 Å, La₂Ga₂ at 1.2 Å, O at 1.6 Å (the cut goes through a plane of O₄, and leaves it partly filled, with O₂)", "on_the_relaxed_bare_face": "each element's outermost atom lies at a depth of 0.0 Å for O, 0.9 Å for La and 1.0 Å for Ga", "hse06_gap_eV": 5.5, "r2scan_rvv10_gap_without_spin_orbit_coupling_eV": 4.46, "spin_orbit_coupling_included": true, "bare_ionisation_energy_eV": 7.48, "bare_electron_affinity_eV": 1.97}, "film": {"formula": "La2Hf2O7", "space_group": "Fd-3m", "lattice_lengths_A": [10.736, 10.736, 10.736], "face": "(110)", "cells_in_the_ending": 1, "outer_planes_before_relaxing": "O₂, LaHf at 0.3 Å, O₂ at 0.7 Å, La₂Hf₂O₆ at 2.2 Å (the cut goes through a plane of O₄, and leaves it partly filled, with O₂)", "on_the_relaxed_bare_face": "each element's outermost atom lies at a depth of 0.0 Å for O, 0.2 Å for La and 0.3 Å for Hf", "note": "The lattice lengths are the unstrained crystal's, and the bare levels the strained film's.", "hse06_gap_eV": 5.9, "r2scan_rvv10_gap_without_spin_orbit_coupling_eV": 4.76, "spin_orbit_coupling_included": true, "bare_ionisation_energy_eV": 6.74, "bare_electron_affinity_eV": 0.84}, "fit": "1 cell of La₂Hf₂O₇(110) on 2 of LaGaO₃(001), with [1-10] along [010], in 85.3 Å² and 250 atoms; the film is strained by +2.4% and +2.3% in the plane and −1.5% along its normal", "values": {"valence_offset_eV": 0.14, "conduction_offset_eV": 0.54, "work_of_separation_J_per_m2": 1.07, "shortest_distance_across_A": 2.03, "interface_dipole_eV": -0.59, "alignment": "between types I and II, as the two valence edges are nearly level"}, "standard_errors": {}, "definitions": {"valence_offset_eV": "The film's valence edge less the substrate's.", "conduction_offset_eV": "The film's conduction edge less the substrate's.", "work_of_separation_J_per_m2": "The energy to part the interface into two relaxed slabs, with the film still strained.", "shortest_distance_across_A": "The shortest distance between an atom of the substrate and one of the film.", "interface_dipole_eV": "How far joining raises the film's levels against the substrate's, from where a common vacuum level puts them."}, "search": ["the learned potential PET-MAD, with D3's dispersion, relaxed 32 placings of 2 pairs of endings, and has a work of separation of 1.15 J/m² for this one", "LaGaO₃ ends, before relaxing and in one cell of its face, in O₂, O at 0.9 Å, La₂Ga₂ at 1.2 Å, O at 1.6 Å (the cut goes through a plane of O₄, and leaves it partly filled, with O₂)", "La₂Hf₂O₇ ends, before relaxing and in one cell of its face, in O₂, LaHf at 0.3 Å, O₂ at 0.7 Å, La₂Hf₂O₆ at 2.2 Å (the cut goes through a plane of O₄, and leaves it partly filled, with O₂)"], "other_endings": ["in the same DFT with LaGaO₃ ending in O₂, O at 1.1 Å, La₂Ga₂ at 1.5 Å, O at 1.9 Å (the cut goes through a plane of O₄, and leaves it partly filled, with O₂), which ranks 0.24 J/m² behind: valence offset +0.42 eV, conduction offset +0.82 eV, dipole −0.46 eV and work of separation 0.84 J/m², with a bare ionisation energy of 7.62 eV for LaGaO₃ and Hf–O nearest across (its joined cell's furthest atom, of O, moved 0.97 Å)"], "bonding": "shortest distance across 2.03 Å (O–Ga, the film's atom first); contacts within 1.17 times their covalent radii and 0.7 Å of both atoms' shortest: O–Ga 2.3 per nm² at 2.03–2.06 Å, Hf–O 2.3 per nm² at 2.22–2.77 Å, La–O 5.9 per nm² at 2.45–2.93 Å, O–La 1.2 per nm² at 2.51 Å", "structure": {"cell_A": [[0.0, 7.771, 0.0], [-10.982, 0.0, 0.0], [0.0, 0.0, 51.84]], "symbols": "O O O La Ga Ga La O O O O O O La Ga Ga La O O O O O O La Ga Ga La O O O O O O La Ga Ga La O O O O O O La Ga Ga La O O O O O O La Ga Ga La O O O O O O La Ga Ga La O O O O O O La Ga Ga La O O O O O O La Ga Ga La O O O O O O La Ga Ga La O O O O O O La Ga Ga La O O O O O O La Ga Ga La O O O O O O La Ga Ga La O O O O O O La Ga Ga La O O O O O La Hf O O La La Hf Hf O O O O O O O O O O La La Hf Hf O O O O La La Hf Hf O O O O O O O O O O La La Hf Hf O O O O La La Hf Hf O O O O O O O O O O La La Hf Hf O O O O La La Hf Hf O O O O O O O O O O La La Hf Hf O O O O La La Hf Hf O O O O O O O O La Hf O O", "substrate_atoms": 140, "positions_from_the_learned_potential_A": [[-0.95, 3.84, 6.68], [-0.94, 0.04, 6.68], [-3.0, 5.83, 7.29], [-5.44, 1.95, 7.6], [-2.55, 7.71, 7.69], [-2.55, 3.96, 7.69], [-0.01, 5.83, 7.6], [-2.86, 1.94, 7.74], [-4.21, 4.03, 8.84], [-4.21, 7.63, 8.84], [-1.54, 4.17, 9.29], [-1.54, 7.48, 9.28], [-0.12, 1.94, 10.01], [-2.89, 5.83, 10.38], [-5.48, 0.01, 10.4], [-5.48, 3.87, 10.4], [-2.67, 1.94, 10.37], [-5.37, 5.83, 10.74], [-3.98, 3.58, 11.64], [-3.98, 0.3, 11.64], [-1.23, 3.6, 11.93], [-1.23, 0.29, 11.93], [-2.7, 5.83, 12.78], [-5.37, 1.94, 13.13], [-2.75, 0.0, 13.16], [-2.75, 3.89, 13.16], [-0.12, 5.83, 13.19], [-2.8, 1.94, 13.54], [-4.26, 4.17, 14.39], [-4.26, 7.48, 14.39], [-1.52, 4.17, 14.68], [-1.52, 7.48, 14.68], [-0.05, 1.94, 15.53], [-2.87, 5.83, 15.89], [-5.49, 0.0, 15.91], [-5.49, 3.89, 15.91], [-2.62, 1.94, 15.94], [-5.44, 5.83, 16.3], [-3.97, 3.6, 17.15], [-3.97, 0.29, 17.15], [-1.23, 3.6, 17.44], [-1.23, 0.29, 17.44], [-2.7, 5.83, 18.29], [-5.37, 1.94, 18.64], [-2.75, 0.0, 18.67], [-2.75, 3.89, 18.67], [-0.12, 5.83, 18.7], [-2.8, 1.94, 19.05], [-4.29, 4.14, 19.84], [-4.29, 7.5, 19.85], [-1.5, 4.18, 20.19], [-1.5, 7.5, 20.19], [-0.01, 1.94, 21.01], [-2.84, 5.86, 21.38], [-5.48, 0.01, 21.42], [-5.47, 3.87, 21.38], [-2.6, 1.95, 21.46], [-5.51, 5.82, 21.66], [-3.91, 3.83, 22.51], [-3.86, 0.15, 22.48], [-1.2, 3.54, 22.94], [-1.19, 0.36, 22.97], [-2.35, 5.83, 23.96], [-5.44, 1.8, 24.37], [-2.74, 0.03, 24.13], [-2.76, 3.91, 24.06], [-10.87, 5.75, 24.26], [-2.99, 1.98, 24.35], [-4.35, 4.1, 25.24], [-4.38, 7.25, 25.0], [-6.44, 3.84, 6.68], [-6.43, 0.04, 6.68], [-8.49, 5.83, 7.29], [-10.93, 1.95, 7.6], [-8.04, 7.71, 7.69], [-8.04, 3.96, 7.69], [-5.51, 5.83, 7.6], [-8.35, 1.94, 7.74], [-9.7, 4.03, 8.84], [-9.7, 7.63, 8.84], [-7.03, 4.17, 9.29], [-7.03, 7.48, 9.28], [-5.61, 1.94, 10.01], [-8.38, 5.83, 10.38], [-10.97, 0.01, 10.4], [-10.97, 3.87, 10.4], [-8.16, 1.94, 10.37], [-10.86, 5.83, 10.74], [-9.47, 3.58, 11.64], [-9.47, 0.3, 11.64], [-6.72, 3.6, 11.93], [-6.72, 0.29, 11.93], [-8.19, 5.83, 12.78], [-10.86, 1.94, 13.13], [-8.24, 0.0, 13.16], [-8.24, 3.89, 13.16], [-5.61, 5.83, 13.19], [-8.29, 1.94, 13.54], [-9.76, 4.17, 14.39], [-9.76, 7.48, 14.39], [-7.01, 4.17, 14.68], [-7.01, 7.48, 14.68], [-5.54, 1.94, 15.53], [-8.36, 5.83, 15.89], [0.0, 0.0, 15.91], [0.0, 3.89, 15.91], [-8.11, 1.94, 15.94], [-10.93, 5.83, 16.3], [-9.46, 3.6, 17.15], [-9.46, 0.29, 17.15], [-6.72, 3.6, 17.44], [-6.72, 0.29, 17.44], [-8.19, 5.83, 18.29], [-10.86, 1.94, 18.64], [-8.24, 0.0, 18.67], [-8.24, 3.89, 18.67], [-5.61, 5.83, 18.7], [-8.29, 1.94, 19.05], [-9.74, 4.19, 19.92], [-9.74, 7.46, 19.92], [-7.03, 4.12, 20.23], [-7.02, 7.54, 20.21], [-5.55, 1.95, 21.13], [-8.36, 5.84, 21.39], [-0.0, 0.02, 21.45], [-10.98, 3.87, 21.43], [-8.11, 1.93, 21.44], [-10.91, 5.83, 21.85], [-9.44, 3.61, 22.64], [-9.43, 0.26, 22.61], [-6.72, 3.62, 23.12], [-6.69, 0.15, 23.04], [-8.16, 5.84, 24.0], [-10.98, 1.94, 24.42], [-8.41, 0.04, 24.18], [-8.37, 3.72, 24.19], [-5.68, 5.71, 24.0], [-8.01, 1.85, 24.64], [-9.81, 3.94, 25.37], [-9.94, 7.68, 25.35], [-1.55, 0.57, 45.15], [-1.42, 3.94, 45.16], [-2.95, 6.45, 44.93], [-2.62, 2.36, 44.82], [-4.15, 3.77, 44.59], [-4.16, 0.78, 44.6], [-0.05, 4.28, 43.23], [-0.01, 0.35, 43.14], [-5.32, 4.19, 43.02], [-5.35, 0.48, 42.99], [-1.61, 6.23, 43.15], [-9.83, 2.33, 43.05], [-6.2, 2.34, 42.99], [-4.77, 6.22, 43.26], [-1.92, 2.31, 43.03], [-9.5, 6.21, 43.12], [-4.09, 3.95, 41.51], [-6.93, 4.67, 41.77], [-6.94, 7.76, 41.76], [-4.1, 0.71, 41.51], [-8.26, 2.36, 41.44], [-2.64, 6.2, 41.14], [-2.69, 2.33, 41.15], [-8.36, 6.2, 41.39], [-1.43, 0.72, 40.88], [-9.65, 0.02, 40.89], [-9.62, 4.63, 40.87], [-1.43, 3.93, 40.89], [-5.53, 0.38, 39.38], [-5.53, 4.27, 39.38], [-0.03, 0.39, 39.38], [-0.03, 4.27, 39.37], [-6.88, 2.33, 39.38], [-4.18, 6.21, 39.38], [-0.9, 6.21, 39.37], [-10.16, 2.33, 39.38], [-7.39, 6.21, 39.38], [-3.67, 2.32, 39.38], [-9.64, 0.03, 37.84], [-1.42, 0.74, 37.85], [-1.41, 3.91, 37.84], [-9.64, 4.63, 37.84], [-2.78, 6.21, 37.51], [-8.27, 2.33, 37.5], [-8.27, 6.21, 37.51], [-2.78, 2.33, 37.51], [-6.91, 4.63, 37.17], [-4.14, 3.91, 37.17], [-4.15, 0.75, 37.17], [-6.9, 0.02, 37.17], [-0.03, 4.27, 35.64], [-0.04, 0.39, 35.64], [-5.52, 4.27, 35.64], [-5.53, 0.39, 35.64], [-1.38, 6.21, 35.64], [-9.67, 2.33, 35.64], [-6.39, 2.33, 35.64], [-4.67, 6.21, 35.64], [-1.89, 2.33, 35.64], [-9.16, 6.21, 35.64], [-4.14, 3.91, 34.1], [-6.91, 4.63, 34.11], [-6.91, 0.02, 34.1], [-4.15, 0.74, 34.1], [-8.27, 2.33, 33.77], [-2.78, 6.21, 33.76], [-2.78, 2.33, 33.77], [-8.27, 6.21, 33.77], [-1.42, 0.74, 33.43], [-9.64, 0.03, 33.43], [-9.64, 4.63, 33.43], [-1.41, 3.91, 33.43], [-5.42, 0.52, 31.96], [-5.7, 4.46, 31.97], [-0.02, 0.4, 31.89], [-10.97, 4.22, 31.9], [-6.89, 2.36, 31.9], [-4.15, 6.32, 31.92], [-0.87, 6.18, 31.89], [-10.16, 2.31, 31.93], [-7.47, 6.23, 31.87], [-3.55, 2.17, 31.86], [-9.69, 7.76, 30.34], [-1.51, 0.74, 30.52], [-1.38, 3.87, 30.32], [-9.64, 4.56, 30.35], [-2.5, 6.21, 30.15], [-8.3, 2.25, 29.9], [-8.38, 6.19, 29.92], [-2.67, 2.34, 29.97], [-6.92, 4.69, 29.73], [-4.24, 4.07, 30.15], [-4.11, 0.69, 29.6], [-7.02, 0.02, 29.52], [-10.78, 4.2, 28.01], [-10.8, 0.18, 27.8], [-5.36, 4.18, 28.54], [-5.49, 0.47, 28.27], [-1.37, 6.11, 28.13], [-9.71, 2.2, 28.16], [-6.3, 2.4, 28.41], [-5.08, 6.18, 27.85], [-1.65, 1.91, 28.13], [-9.34, 6.07, 28.12], [-3.48, 3.73, 27.81], [-4.62, 1.37, 26.67], [-3.07, 5.86, 26.49], [-2.8, 2.26, 26.54], [-1.73, 0.37, 25.86], [-1.56, 3.77, 25.74]], "relaxed_positions_A": [[-0.95, 3.84, 6.68], [-0.94, 0.04, 6.68], [-3.0, 5.83, 7.29], [-5.44, 1.95, 7.6], [-2.55, 7.71, 7.69], [-2.55, 3.96, 7.69], [-0.01, 5.83, 7.6], [-2.86, 1.94, 7.74], [-4.21, 4.03, 8.84], [-4.21, 7.63, 8.84], [-1.54, 4.17, 9.29], [-1.54, 7.48, 9.28], [-0.12, 1.94, 10.01], [-2.89, 5.83, 10.38], [-5.48, 0.01, 10.4], [-5.48, 3.87, 10.4], [-2.67, 1.94, 10.37], [-5.37, 5.83, 10.74], [-3.98, 3.58, 11.64], [-3.98, 0.3, 11.64], [-1.23, 3.6, 11.93], [-1.23, 0.29, 11.93], [-2.7, 5.83, 12.78], [-5.37, 1.94, 13.13], [-2.75, 0.0, 13.16], [-2.75, 3.89, 13.16], [-0.12, 5.83, 13.19], [-2.8, 1.94, 13.54], [-4.26, 4.17, 14.39], [-4.26, 7.48, 14.39], [-1.52, 4.17, 14.68], [-1.52, 7.48, 14.68], [-0.05, 1.94, 15.53], [-2.87, 5.83, 15.89], [-5.49, 0.0, 15.91], [-5.49, 3.89, 15.91], [-2.62, 1.94, 15.94], [-5.44, 5.83, 16.3], [-3.97, 3.6, 17.15], [-3.97, 0.29, 17.15], [-1.23, 3.6, 17.44], [-1.23, 0.29, 17.44], [-2.7, 5.83, 18.29], [-5.37, 1.94, 18.64], [-2.75, 0.0, 18.67], [-2.75, 3.89, 18.67], [-0.12, 5.83, 18.7], [-2.8, 1.94, 19.05], [-4.3, 4.14, 19.84], [-4.29, 7.5, 19.84], [-1.51, 4.18, 20.19], [-1.51, 7.49, 20.19], [-0.02, 1.94, 21.01], [-2.83, 5.85, 21.39], [-5.47, 0.0, 21.41], [-5.48, 3.87, 21.38], [-2.6, 1.95, 21.47], [-5.52, 5.82, 21.65], [-3.9, 3.83, 22.5], [-3.86, 0.15, 22.48], [-1.2, 3.54, 22.95], [-1.19, 0.36, 22.98], [-2.38, 5.83, 23.96], [-5.45, 1.82, 24.38], [-2.74, 0.04, 24.14], [-2.77, 3.91, 24.07], [-10.91, 5.77, 24.27], [-3.0, 1.98, 24.37], [-4.38, 4.1, 25.22], [-4.4, 7.28, 25.01], [-6.44, 3.84, 6.68], [-6.43, 0.04, 6.68], [-8.49, 5.83, 7.29], [-10.93, 1.95, 7.6], [-8.04, 7.71, 7.69], [-8.04, 3.96, 7.69], [-5.51, 5.83, 7.6], [-8.35, 1.94, 7.74], [-9.7, 4.03, 8.84], [-9.7, 7.63, 8.84], [-7.03, 4.17, 9.29], [-7.03, 7.48, 9.28], [-5.61, 1.94, 10.01], [-8.38, 5.83, 10.38], [-10.97, 0.01, 10.4], [-10.97, 3.87, 10.4], [-8.16, 1.94, 10.37], [-10.86, 5.83, 10.74], [-9.47, 3.58, 11.64], [-9.47, 0.3, 11.64], [-6.72, 3.6, 11.93], [-6.72, 0.29, 11.93], [-8.19, 5.83, 12.78], [-10.86, 1.94, 13.13], [-8.24, 0.0, 13.16], [-8.24, 3.89, 13.16], [-5.61, 5.83, 13.19], [-8.29, 1.94, 13.54], [-9.76, 4.17, 14.39], [-9.76, 7.48, 14.39], [-7.01, 4.17, 14.68], [-7.01, 7.48, 14.68], [-5.54, 1.94, 15.53], [-8.36, 5.83, 15.89], [0.0, 0.0, 15.91], [0.0, 3.89, 15.91], [-8.11, 1.94, 15.94], [-10.93, 5.83, 16.3], [-9.46, 3.6, 17.15], [-9.46, 0.29, 17.15], [-6.72, 3.6, 17.44], [-6.72, 0.29, 17.44], [-8.19, 5.83, 18.29], [-10.86, 1.94, 18.64], [-8.24, 0.0, 18.67], [-8.24, 3.89, 18.67], [-5.61, 5.83, 18.7], [-8.29, 1.94, 19.05], [-9.75, 4.2, 19.91], [-9.75, 7.46, 19.91], [-7.04, 4.12, 20.22], [-7.03, 7.54, 20.21], [-5.54, 1.95, 21.12], [-8.36, 5.84, 21.39], [-0.0, 0.02, 21.45], [-10.98, 3.87, 21.43], [-8.11, 1.93, 21.45], [-10.92, 5.83, 21.85], [-9.43, 3.63, 22.6], [-9.42, 0.25, 22.6], [-6.71, 3.63, 23.09], [-6.69, 0.16, 23.05], [-8.15, 5.83, 24.0], [-10.97, 1.94, 24.44], [-8.4, 0.04, 24.18], [-8.37, 3.75, 24.17], [-5.66, 5.72, 23.99], [-8.03, 1.88, 24.61], [-9.83, 3.96, 25.34], [-9.91, 7.68, 25.34], [-1.55, 0.57, 45.19], [-1.41, 3.93, 45.2], [-2.94, 6.45, 44.98], [-2.61, 2.35, 44.87], [-4.14, 3.76, 44.63], [-4.16, 0.77, 44.65], [-0.05, 4.28, 43.27], [-0.0, 0.34, 43.19], [-5.32, 4.18, 43.06], [-5.35, 0.47, 43.03], [-1.61, 6.23, 43.19], [-9.82, 2.32, 43.09], [-6.2, 2.33, 43.03], [-4.77, 6.21, 43.3], [-1.92, 2.3, 43.07], [-9.5, 6.2, 43.16], [-4.09, 3.95, 41.55], [-6.93, 4.66, 41.81], [-6.94, 7.75, 41.8], [-4.1, 0.71, 41.55], [-8.25, 2.36, 41.48], [-2.64, 6.19, 41.19], [-2.68, 2.32, 41.19], [-8.36, 6.2, 41.43], [-1.43, 0.72, 40.92], [-9.65, 0.01, 40.93], [-9.62, 4.62, 40.91], [-1.43, 3.92, 40.93], [-5.52, 0.38, 39.42], [-5.52, 4.26, 39.42], [-0.03, 0.38, 39.42], [-0.03, 4.26, 39.42], [-6.87, 2.32, 39.42], [-4.17, 6.21, 39.42], [-0.89, 6.21, 39.42], [-10.15, 2.32, 39.42], [-7.38, 6.2, 39.42], [-3.66, 2.32, 39.42], [-9.63, 0.02, 37.89], [-1.41, 0.74, 37.89], [-1.41, 3.9, 37.89], [-9.64, 4.62, 37.88], [-2.78, 6.21, 37.55], [-8.27, 2.32, 37.55], [-8.27, 6.21, 37.55], [-2.78, 2.32, 37.55], [-6.91, 4.62, 37.21], [-4.14, 3.9, 37.21], [-4.14, 0.74, 37.21], [-6.9, 0.02, 37.21], [-0.03, 4.26, 35.68], [-0.03, 0.38, 35.68], [-5.52, 4.26, 35.68], [-5.52, 0.38, 35.68], [-1.38, 6.21, 35.68], [-9.66, 2.32, 35.68], [-6.38, 2.32, 35.68], [-4.66, 6.21, 35.68], [-1.89, 2.32, 35.68], [-9.15, 6.2, 35.68], [-4.14, 3.91, 34.15], [-6.91, 4.62, 34.15], [-6.9, 0.02, 34.15], [-4.15, 0.74, 34.15], [-8.27, 2.32, 33.81], [-2.78, 6.21, 33.81], [-2.78, 2.32, 33.81], [-8.27, 6.21, 33.81], [-1.41, 0.73, 33.47], [-9.63, 0.02, 33.47], [-9.64, 4.62, 33.47], [-1.41, 3.9, 33.47], [-5.44, 0.49, 32.01], [-5.68, 4.43, 32.02], [-0.01, 0.39, 31.94], [-10.97, 4.21, 31.94], [-6.88, 2.35, 31.94], [-4.15, 6.31, 31.95], [-0.86, 6.17, 31.92], [-10.17, 2.3, 31.97], [-7.46, 6.23, 31.91], [-3.54, 2.17, 31.89], [-9.67, 7.76, 30.37], [-1.49, 0.75, 30.54], [-1.37, 3.86, 30.35], [-9.63, 4.56, 30.39], [-2.52, 6.2, 30.19], [-8.28, 2.25, 29.94], [-8.37, 6.19, 29.96], [-2.67, 2.33, 30.02], [-6.91, 4.69, 29.77], [-4.22, 4.06, 30.17], [-4.09, 0.69, 29.65], [-7.01, 0.02, 29.56], [-10.81, 4.19, 28.09], [-10.8, 0.19, 27.87], [-5.35, 4.19, 28.59], [-5.48, 0.48, 28.32], [-1.38, 6.11, 28.15], [-9.71, 2.21, 28.18], [-6.28, 2.4, 28.47], [-5.04, 6.19, 27.92], [-1.65, 1.93, 28.15], [-9.34, 6.06, 28.16], [-3.5, 3.74, 27.8], [-4.61, 1.37, 26.7], [-3.08, 5.86, 26.51], [-2.8, 2.26, 26.56], [-1.72, 0.36, 25.86], [-1.58, 3.79, 25.75]], "largest_force_eV_per_A": 0.062}, "notes_on_the_results": {"warnings": ["LaGaO₃'s bare levels, and so the dipole, are those of its partly filled plane, and may be far from a real surface's. So may the line-up, where the crystals hardly bond.", "In the slab of La₂Hf₂O₇, the elements' potentials have shifted from the bulk's by amounts that differ by 0.26 eV, and their mean places its edges.", "La₂Hf₂O₇'s bare levels, and so the dipole, are those of its partly filled plane, and may be far from a real surface's. So may the line-up, where the crystals hardly bond.", "The joined cell has rearranged, moving an atom of O in La₂Hf₂O₇ by 1.3 Å, and another search could end elsewhere."]}, "run_times": ["structure search with the learned potential PET-MAD and D3 (250 atoms): 674 s on 16 vCPUs (AMD EPYC).", "r²SCAN+rVV10 potentials and edges of a bulk crystal in our DFT code, 2 runs (20 to 22 atoms): 6 to 9 s each on 16 vCPUs (AMD EPYC).", "HSE06 band edges of a bulk crystal in our DFT code, 2 runs (20 to 22 atoms): 12 to 20 s each on 60 vCPUs (AMD EPYC).", "r²SCAN+rVV10 relaxation of a slab in our DFT code, 5 runs (110 to 250 atoms): 92 to 1,506 s each on 16 vCPUs (AMD EPYC, Intel Xeon).", "r²SCAN+rVV10 single point of a slab in our DFT code, 5 runs (110 to 250 atoms): 136 to 648 s each on 16 vCPUs (Intel Xeon)."]}